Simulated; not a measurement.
{"property": "binding of a point defect to a dislocation", "host": "Au", "host_structure": "fcc", "dislocation": "1/2⟨110⟩ edge dislocation", "burgers_vector": "1/2⟨110⟩, 2.89 Å long", "line": "⟨112⟩", "glide_plane": "{111}", "defect": "interstitial Cl", "series": ["Interstitials at the 1/2⟨110⟩ edge dislocation in Au, by defect", "Interstitial Cl at the dislocations of Au, by dislocation", "Interstitial Cl at the 1/2⟨110⟩ edge dislocation in fcc elements, by host"], "definition": "The defect's energy in the perfect crystal less that at its best place found at the core, each over the same cell without it, so that a positive value means attraction. The defect is defined by the atoms added and removed, and may take any shape.", "cell": "A periodic cell of 744 atoms, 10.0 Å long along the line, has two straight dislocations of opposite sign. Each lies 26 Å from the nearest other, and the cell was strained to cancel its mean normal stresses across the line, which leaves shear stresses of up to 0.5 GPa. Like dislocations repeat every 45 Å on a glide plane, which makes a split or spread core narrower than a lone one. One dislocation takes the defect.", "method": "Plane-wave PAW DFT in our DFT code, at 0 K, with no vibrations or spin–orbit coupling. Every run has a cutoff of 330 eV (the middle of its fade, and below the program's default for many elements), with our DFT code's larger frozen core for Au, and Gaussian smearing of 0.25 eV. PBEsol relaxed the structures, at its own lattice. The values in r²SCAN and RPBE are single points on those, scaled to each one's own volume. Each supercell's energy follows our DFT code's search for lower electronic states, magnetic ones included. The reference is a perfect supercell of 288 atoms with the same length along the line. Forces are under 0.02 eV/Å, with the atoms over 12 Å across the line from the defect held, on a 1×1×2 k-mesh that is shifted by a quarter step. Half-shifted meshes of 2×2×6 and 3×3×6 in the two cells, run from the same moments with no new search, change PBEsol's binding by +0.01 eV, which is added to each method's value. They also decide between places within 0.08 eV.", "search": "At the core the learned potential PET-MAD made 72 relaxations, from unlike hollows and other places and from random leaps. DFT relaxed 2 structures: the lowest of those. The perfect crystal was searched likewise, with 3 in DFT.", "known_errors": "This kind of calculation narrowly missed its check against measurements. r²SCAN gave 9 of 13 bindings within a factor of 1.5 (median error 18%), while H in Al, N in Fe, O in Ta and Ag in Al were 36 to 70% too weak. Differences between like cases had 13 of 16 signs right, but a median error of 53%, where 50% was allowed. That covers only the hosts Al, Fe, Ni, Cu, Ag, Ta and W. In a test with embedded-atom potentials, this cell bound a vacancy 16% more strongly in Al and 26% more strongly in Cu than a cell over twice as wide. In 5 DFT repeats, a line at least half as long again changed the binding by 0.015 eV (3%) on average. In 11 random cases, a search twice as wide and from another seed changed none by over 0.03 eV (3%). On nine bindings in Al, Cu, Mo and W, eight of them in smaller cells, r²SCAN in VASP differed by 0.012 eV (2%) on average, and by at most 0.035 eV (9%). On 27 in Al, Nb and Ta it differed by 0.029 eV (4%) on average, and most for Fe, whose moments differed too: by 0.12 eV (14%) in Ta, and by 0.23 eV in Nb, where our DFT code found no binding. In 58 tests of r²SCAN, PBEsol and RPBE on small cells, these settings gave forces within 0.5% of those at 600 eV with the default cores.", "binding_energy_eV": {"PBEsol": 2.01, "r²SCAN": 1.98, "RPBE": 1.77}, "agreement": "All find attraction. They span 0.24 eV, or 12% of their mean size.", "by_place": {"about": "PBEsol's binding at each unlike place that it relaxed, on the relaxations' mesh, plus the finer meshes' change of the best place's binding. So the other rows can be 0.1 eV off.", "columns": ["x from the core's middle (Å)", "y", "the clean site's volume (% over the crystal's)", "nearest atoms", "binding (eV)"], "rows": [[-1.6, 1.5, 3.1, "5 Au at 2.49–2.70 Å", 2.01], [4.6, 1.6, 2.4, "5 Au at 2.49–2.74 Å", 1.87]]}, "structures_in_PBEsol": {"about": "Of the main states. Atoms are given in Å from the guest, with z along the line, and at the core y normal to {111}. The crystal's nearest neighbours are 2.89 Å apart. An interstitial's clean site is the six nearest atoms of the clean cell. A Löwdin charge depends on its basis, and suits only a comparison of the two places.", "clean_core": {"atoms_unlike_the_crystal's_by_common_neighbour_analysis_in_5.00_ang_of_line": {"hcp": 10, "other": 9}}, "at_the_core": {"ang_from_the_core's_middle": 2.2, "side": "away from the extra half-plane (stretched)", "clean_site's_Voronoi_volume_percent_over_the_crystal's": 3.1, "nearest_atoms": "5 Au at 2.49–2.70 Å", "host_atoms_that_moved_over_0.3_bonds": 1, "Lowdin_charge_e": -0.35, "moment_added_to_the_cell_muB": 0.0, "atoms": ["Cl 0.00 0.00 0.00", "Au 0.18 2.48 -0.18", "Au 0.26 0.02 2.54", "Au -2.25 -0.10 -1.20", "Au 2.35 -0.13 -1.05", "Au 0.22 -2.66 0.42", "Au -1.14 -2.49 -2.08", "Au -0.43 -0.06 -3.46", "Au -2.52 -2.44 0.47", "Au -1.55 2.21 2.29", "Au 1.57 -2.52 -2.11", "Au -3.38 0.03 1.47", "Au 3.22 -0.02 1.81", "Au 1.55 2.01 -2.74", "Au 1.73 2.30 2.46", "Au -1.56 2.28 -2.61", "Au 2.95 -2.46 0.43", "Au -3.08 2.33 -0.15", "Au 3.20 2.26 -0.06", "Au -1.14 -2.44 2.92", "Au 1.61 -2.38 2.91"]}, "in_the_perfect_crystal": {"nearest_atoms": "4 Au at 2.36 Å", "host_atoms_that_moved_over_0.3_bonds": 0, "Lowdin_charge_e": -0.27, "moment_added_to_the_cell_muB": 0.0, "atoms": ["Cl 0.00 0.00 0.00", "Au -0.02 0.87 -2.19", "Au 1.91 0.86 1.10", "Au 0.00 -2.36 0.04", "Au -1.92 0.85 1.09", "Au -0.01 0.64 3.30", "Au 1.44 -1.74 -2.49", "Au -1.45 -1.74 -2.49", "Au 2.89 -1.75 0.03", "Au 2.89 0.63 -1.64", "Au -2.90 -1.75 0.03", "Au 1.45 -1.73 2.53", "Au -1.46 -1.74 2.53", "Au -2.91 0.63 -1.65", "Au -0.01 3.02 1.65", "Au 1.45 3.01 -0.85", "Au -1.47 3.01 -0.84"]}}, "run_times": ["PBEsol relaxation of the host alone in the dipole's cell, with a search for lower electronic states, in our DFT code (744 atoms): 308 s on one H100.", "a search of a defect's sites and shapes, with the learned potential PET-MAD, 2 runs (288 to 744 atoms): 392 to 969 s each on 16 vCPUs (AMD EPYC 9755).", "PBEsol relaxation of the defect in the dipole's cell, with a search for lower electronic states, in our DFT code, 2 runs (745 atoms): 253 to 263 s each on one H100.", "PBEsol relaxation of the host after the guest has left, in the dipole's cell, with a search for lower electronic states, in our DFT code (744 atoms): 284 s on one H100.", "PBEsol single point of the host alone in the dipole's cell, on a finer mesh, in our DFT code (744 atoms): 249 s on one H100.", "PBEsol single point of the defect in the dipole's cell, on a finer mesh, in our DFT code (745 atoms): 247 s on one H100.", "r²SCAN single point of the defect in the dipole's cell, with a search for lower electronic states, in our DFT code (745 atoms): 332 s on one H100.", "r²SCAN single point of the host alone in the dipole's cell, with a search for lower electronic states, in our DFT code (744 atoms): 338 s on one H100.", "RPBE single point of the defect in the dipole's cell, with a search for lower electronic states, in our DFT code (745 atoms): 200 s on one H100.", "RPBE single point of the host alone in the dipole's cell, with a search for lower electronic states, in our DFT code (744 atoms): 200 s on one H100.", "PBEsol relaxation of the host alone in the perfect supercell, with a search for lower electronic states, in our DFT code (288 atoms): 30 s on one H100.", "PBEsol relaxation of the defect in the perfect supercell, with a search for lower electronic states, in our DFT code, 3 runs (289 atoms): 34 to 41 s each on one H100.", "PBEsol single point of the host alone in the perfect supercell, on a finer mesh, in our DFT code (288 atoms): 30 s on one H100.", "PBEsol single point of the defect in the perfect supercell, on a finer mesh, in our DFT code (289 atoms): 30 s on one H100.", "r²SCAN single point of the defect in the perfect supercell, with a search for lower electronic states, in our DFT code (289 atoms): 42 s on one H100.", "r²SCAN single point of the host alone in the perfect supercell, with a search for lower electronic states, in our DFT code (288 atoms): 42 s on one H100.", "RPBE single point of the defect in the perfect supercell, with a search for lower electronic states, in our DFT code (289 atoms): 29 s on one H100.", "RPBE single point of the host alone in the perfect supercell, with a search for lower electronic states, in our DFT code (288 atoms): 31 s on one H100."]}